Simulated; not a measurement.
{"formula": "Sr2Ru7O18", "space_group": "P-1", "property": "Bader charges", "method": {"name": "r²SCAN, with Bader's analysis of the density", "program": "our DFT code", "known_error": "In our tests on over 100 crystals, our DFT code's and VASP's mean charges of an element differed by 0.01 e in the median, and by about 0.3 e at most, in perchlorates, where our DFT code's match a calculation with all the electrons."}, "notes": ["Sites are numbered by element in the order of the structure's list, and are given only where an element's atoms differ by 0.05 e or more.", "A Bader charge is not an oxidation state: in a salt it's usually smaller, and in an alloy it also counts how the atoms share the space.", "Our own script averages the atoms' charges, and gives any maximum of the density on a bond between two like atoms of a non-metal or metalloid to those atoms.", "The remaining notes are on the crystal's structure and ground state.", "r²SCAN can choose the wrong magnetic order, or give one to a crystal that really has none."], "caution": "The crystal's structure or ground state is in some doubt; see the notes after the results.", "values": {"mean_charges_e": {"Sr": 1.7, "Ru": 2.01, "O": -0.97}, "charges_of_unlike_sites_e": {"Ru1": 1.94, "Ru2": 1.94, "Ru3": 2.06, "Ru4": 2.05, "O1": -1.01, "O2": -0.85, "O3": -0.96, "O4": -0.98, "O5": -1.01, "O6": -1.02, "O7": -0.97, "O8": -1.03, "O9": -0.9}, "mean_basin_volumes_Å3": {"Sr": 17.0, "Ru": 10.2, "O": 11.7}}, "structure": {"cell": {"a": 6.665, "b": 7.048, "c": 7.538, "alpha": 92.39, "beta": 95.24, "gamma": 115.94}, "sites": [["Sr", "2i", 0.3148, 0.6826, 0.1046], ["Ru", "1a", 0, 0, 0], ["Ru", "2i", 0.1702, 0.3813, 0.6955], ["Ru", "2i", 0.2056, 0.8781, 0.6891], ["Ru", "2i", 0.387, 0.2803, 0.3831], ["O", "2i", 0.0637, 0.2723, 0.916], ["O", "2i", 0.0911, 0.7616, 0.4537], ["O", "2i", 0.0917, 0.1295, 0.2508], ["O", "2i", 0.1043, 0.6058, 0.7832], ["O", "2i", 0.2831, 0.1682, 0.6099], ["O", "2i", 0.287, 0.0111, 0.9305], ["O", "2i", 0.32, 0.5159, 0.4769], ["O", "2i", 0.4835, 0.5509, 0.8109], ["O", "2i", 0.4969, 0.0838, 0.3238]], "relaxed_in": "r²SCAN", "starting_structure": "a guess, made by putting other elements into another crystal's structure, and relaxing or resizing it with learned potentials"}, "ground_state": {"method": "r²SCAN", "program": "our DFT code", "energy_above_hull_meV_per_atom": 15, "magnetic_order": "antiferromagnetic", "kind_of_order_is_decided_in_this_method": false}, "notes_on_the_results": {"notes": ["The remaining notes are on the crystal's structure and ground state.", "The magnetic order is undecided, since the lowest states are too close to rank with confidence.", "Against the structure on which the magnetic orders were first compared, the lowest one's relaxation strains the crystal by up to 1.9% and shifts atoms by up to 0.10 Å.", "Without a U, the gap in r²SCAN of a compound with moments on an open d shell can be several times too narrow.", "The ground state leaves out spin–orbit coupling, which is strong on Ru, and can change or remove the moments, and with them the order and any gap."]}, "run_times": {"this_property": ["Our DFT code, r²SCAN single point with Bader charges (54 atoms, 192 k-points, spin-polarised): 16 min on 16 vCPUs (AMD EPYC)."]}}